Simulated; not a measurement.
{"formula": "Hf3TiIr12", "space_group": "P4/mmm", "property": "plasma frequency and Fermi velocity", "method": {"name": "r²SCAN", "program": "The DFT code and BoltzTraP2 26.3.1", "known_error": "In our tests on 28 metals, its plasma frequencies missed the measured ones by 13% in the median and were mostly too high, most of all in the magnets Fe and FeSn, at 1.7 and 2.6 times the measured."}, "notes": ["BoltzTraP2 interpolated the bands from 10008 irreducible k-points. The sums over the Fermi surface are at 300 K, without spin–orbit coupling. The plasma frequency is Drude's, unscreened. All electrons are taken to have one mean free path λ, which isn't calculated. Correlations that make electrons heavier are left out."], "structure": {"cell": {"a": 3.921, "c": 15.672}, "sites": [["Hf", "1a", 0, 0, 0], ["Hf", "2g", 0, 0, 0.2525], ["Ti", "1b", 0, 0, 0.5], ["Ir", "1c", 0.5, 0.5, 0], ["Ir", "1d", 0.5, 0.5, 0.5], ["Ir", "2h", 0.5, 0.5, 0.2527], ["Ir", "4i", 0, 0.5, 0.1265], ["Ir", "4i", 0, 0.5, 0.3803]], "relaxed_in": "r²SCAN", "starting_structure": "a guess, made by putting other elements into another crystal's structure, and relaxing or resizing it with learned potentials"}, "values": {"plasma_frequency_eV": 5.4, "rms_fermi_velocity_1e5_m_per_s": 4.9, "resistivity_times_mean_free_path_1e-16_ohm_m2": 9.1, "lowest_plasma_frequency_eV": 4.9, "highest_plasma_frequency_eV": 5.64, "resistivity_times_mean_free_path_along_best_axis_1e-16_ohm_m2": 8.46, "resistivity_times_mean_free_path_along_worst_axis_1e-16_ohm_m2": 10.7}, "ground_state": {"method": "r²SCAN", "program": "dft", "energy_above_hull_meV_per_atom": 3, "magnetic_order": "none"}, "notes_on_the_results": {"notes": ["The plasma frequency is 5.64 eV in the ab plane and 4.90 along c, with a root mean square of 5.40. On their own k-mesh, these sums have 0.70 states per eV and atom at the Fermi level.", "The resistivity times λ is 8.46 × 10⁻¹⁶ Ω m² in the ab plane and 10.7 along c, with a harmonic mean of 9.10."]}, "run_times": {"this_property": ["r²SCAN single point with band energies, 33 runs (16 atoms, 196 k-points): from 12 s (bands at 44 k-points) to 2.2 min (bands at 320 k-points) on 16 vCPUs (Intel Xeon), summing to 33 min.", "BoltzTraP2, band interpolation and Boltzmann transport, 5 runs (16 atoms): from 5 s (18 bands, 44 irreducible k-points) to 19 s (19 bands, 1,377 irreducible k-points) on 4 vCPUs (Intel Xeon), summing to 50 s.", "BoltzTraP2, band interpolation and Boltzmann transport, 2 runs (16 atoms, 19 bands): 92 s (3,750 irreducible k-points) and 10 min (10,008 irreducible k-points) on 32 vCPUs (AMD EPYC).", "Together these used 15 vCPU-hours."]}}